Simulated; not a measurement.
{"formula": "ScInCl4", "space_group": "Pbcn", "property": "Bader charges", "method": {"name": "r²SCAN+rVV10, with Bader's analysis of the density", "program": "our DFT code", "known_error": "In our tests on over 100 crystals, our DFT code's and VASP's mean charges of an element differed by 0.01 e in the median, and by about 0.3 e at most, in perchlorates, where our DFT code's match a calculation with all the electrons."}, "notes": ["A Bader charge is not an oxidation state: in a salt it's usually smaller, and in an alloy it also counts how the atoms share the space.", "Our own script averages the atoms' charges, and gives any maximum of the density on a bond between two like atoms of a non-metal or metalloid to those atoms.", "The remaining notes are on the crystal's structure and ground state.", "The gap of a halide in r²SCAN+rVV10 is typically 25 to 35% too narrow, by our tests."], "structure": {"cell": {"a": 7.387, "b": 15.811, "c": 6.329}, "sites": [["Sc", "4c", 0, 0.0691, 0.25], ["In", "4c", 0, 0.3283, 0.25], ["Cl", "8d", 0.1877, 0.0475, 0.5733], ["Cl", "8d", 0.2068, 0.1761, 0.1206]], "relaxed_in": "r²SCAN+rVV10", "starting_structure": "a guess, made by putting other elements into another crystal's structure, and relaxing or resizing it with learned potentials"}, "values": {"mean_charges_e": {"Sc": 2.0, "In": 0.85, "Cl": -0.71}, "mean_basin_volumes_Å3": {"Sc": 9.7, "In": 32.1, "Cl": 32.7}}, "ground_state": {"method": "r²SCAN+rVV10", "program": "our DFT code", "energy_above_hull_meV_per_atom": 28, "magnetic_order": "none"}, "notes_on_the_results": {"notes": ["The basins leave out 7% of the cell, where the density is under 0.001 electrons per bohr³."]}, "run_times": {"this_property": ["Our DFT code, r²SCAN+rVV10 single point with Bader charges (24 atoms, 60 k-points): 37 s on 16 vCPUs (Intel Xeon)."]}}